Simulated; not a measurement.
{"formula": "BaAs2S4", "space_group": "P2_1/c", "property": "effective masses", "method": {"name": "r²SCAN+rVV10 without spin–orbit coupling or phonons, as the bare bands' conductivity masses, averaged over each edge's carriers at 300 K", "program": "The DFT code and BoltzTraP2 26.3.1", "known_error": "In our tests against HSE06 with spin–orbit coupling, r²SCAN's mean masses were 8% off for the electrons of 12 semiconductors and 13% off for the holes of nine, which were mostly too light."}, "notes": ["A carrier's mass is the harmonic mean over directions.", "The distance to the next band is the least at one k-point, among the states within 0.1 eV of the edge.", "Coordinates of k are in the reciprocal axes of the conventional cell.", "The remaining notes are on the crystal's structure and ground state.", "The gap in r²SCAN+rVV10 is typically 20 to 30% too narrow, by our tests."], "caution": "The crystal's structure or ground state is in some doubt; see the notes after the results.", "structure": {"cell": {"a": 8.817, "b": 8.119, "c": 19.849, "beta": 101.96}, "sites": [["Ba", "4e", 0.0279, 0.055, 0.2989], ["Ba", "4e", 0.4717, 0.5381, 0.1815], ["As", "4e", 0.0315, 0.7028, 0.9772], ["As", "4e", 0.2062, 0.5293, 0.6283], ["As", "4e", 0.3497, 0.1546, 0.4945], ["As", "4e", 0.3682, 0.0057, 0.8801], ["S", "4e", 0.0335, 0.155, 0.1462], ["S", "4e", 0.1253, 0.5021, 0.0734], ["S", "4e", 0.1439, 0.1658, 0.9663], ["S", "4e", 0.2459, 0.677, 0.7274], ["S", "4e", 0.2781, 0.1526, 0.7842], ["S", "4e", 0.2971, 0.5492, 0.9179], ["S", "4e", 0.4284, 0.1359, 0.1523], ["S", "4e", 0.4733, 0.6905, 0.5522]], "relaxed_in": "r²SCAN+rVV10", "starting_structure": "a guess, made by putting other elements into another crystal's structure, and relaxing or resizing it with learned potentials"}, "values": {"electron_mass_mₑ": 1.3, "electron_masses_by_direction_mₑ": {"along b": 0.93, "normal to the bc plane": 1.1, "along c": 2.8}, "electron_density_of_states_mass_mₑ": 1.9, "effective_density_of_conduction_states_at_300_K_per_cm3": 6.7e+19, "conduction_bottom_at": "near k = (0, 0.4, 0)", "distance_to_the_next_conduction_band_eV": 0.0, "hole_mass_mₑ": 1.3, "hole_masses_by_direction_mₑ": {"normal to the bc plane": 0.94, "along b": 0.99, "along c": 3.4}, "hole_density_of_states_mass_mₑ": 1.3, "effective_density_of_valence_states_at_300_K_per_cm3": 3.7e+19, "valence_top_at": "zone-boundary point k = (0.5, 0, 0)", "distance_to_the_next_valence_band_eV": 0.0}, "ground_state": {"method": "r²SCAN+rVV10", "program": "dft", "energy_above_hull_meV_per_atom": 0, "magnetic_order": "none"}, "notes_on_the_results": {"notes": ["The remaining notes are on the crystal's structure and ground state.", "Learned potentials relaxed some other structures of this formula and put them higher, and DFT didn't calculate them, so one may still be lower."]}, "run_times": {"this_property": ["r²SCAN+rVV10 single point with band energies, 7 runs (56 atoms, 9 k-points): from 23 s (bands at 1 k-point) to 10 min (bands at 320 k-points) on 16 vCPUs, summing to 27 min.", "BoltzTraP2, band interpolation and Boltzmann transport (56 atoms, 10 bands, 633 irreducible k-points): 9 s on 4 vCPUs (Intel Xeon).", "Together these used 7.1 vCPU-hours."]}}